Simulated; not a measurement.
{"material": "P6₃/mmc SrCuAs(10-10) on Fm-3m GeTe(100)", "family": "junctions of semiconductors and insulators", "design": {"substrate": "GeTe Fm-3m", "film": "SrCuAs", "fit": 1}, "method": "One abrupt interface between two stoichiometric slabs in vacuum, at 0 K, with the film strained to the substrate. Indices are on the axes of each space group's standard setting. Each crystal was relaxed beforehand in r²SCAN+rVV10 in VASP. The learned potential PET-MAD ranked its faces and endings, and with D3 chose the arrangement, and but for magnetic metals and some other magnets set the film's thinning and inner displacements and each slab's far face, which DFT holds as they are. r²SCAN+rVV10 in our DFT code (PAW, 480 eV, dipole correction) relaxed up to 6 Å on each side of the interface, and the same atoms of each slab alone, for up to three pairs of endings. The values are those of the pair with the highest work of separation less the cost of its two cuts, which is the potential's less what the bare slabs gain in DFT. Band edges are those of the unstrained bulk crystals in HSE06, plus any spin–orbit shift from r²SCAN in VASP, lined up by the atoms' potentials in each slab's middle, and followed to the interface along any field there.", "check_against_measurements": {"summary": "The valence offsets were compared with published measurements on 103 pairs, whatever face was measured, and the conduction offsets on 40, many of them derived from measured gaps. They were 0.91 and 0.93 eV off (root mean square). Half of the valence offsets were within 0.38 eV, but 19 missed by over 1 eV, and the worst by 3.9 eV. Sorted afterwards, those with a face that is said to be made neutral by a partly filled plane, or with a warning of a field, did no better than predicting no change, and those with a gap of over 6 eV were about 1.2 eV off. The work and the dipole are unchecked. About a fifth of the library was added after this comparison: most of its magnets, ordered alloys and semimetals, every crystal of over 24 atoms, and those with Pr, Nd or a noble gas.", "properties": {"valence offset": {"bar": "missed, with a mean error in a change of 0.92 eV, against a bar of 0.35 and 1.76 for predicting no change", "least_change_taken_as_resolved": "0.95 eV"}, "conduction offset": {"bar": "missed, with a mean error in a change of 0.70 eV, against a bar of 0.35 and 1.42 for predicting no change", "least_change_taken_as_resolved": "0.95 eV"}}}, "known_limit": "Our DFT code often warns that a k-mesh, which is shifted off Γ, lacks the crystal's symmetry. For 107 bulk crystals with that warning, the HSE06 gaps were within 0.1 eV of VASP's. Its effect on the slabs is untested.", "warnings": ["Spin–orbit coupling may close or invert GeTe's gap, which these edges don't allow for, so they may be out by a few tenths of an eV.", "Nothing tests how far the two crystals would react in time, or whether this interface could be grown. Other faces, endings or oxygen contents can give very different values."], "caution": "Some of these results are doubtful; see the notes after them.", "substrate": {"formula": "GeTe", "space_group": "Fm-3m", "lattice_lengths_A": [5.945, 5.945, 5.945], "face": "(100)", "cells_in_the_ending": 1, "outer_planes_before_relaxing": "GeTe, GeTe at 3.0 Å", "on_the_relaxed_bare_face": "each element's outermost atom lies at a depth of 0.0 Å for Te and 0.2 Å for Ge", "hse06_gap_eV": 0.28, "r2scan_rvv10_gap_without_spin_orbit_coupling_eV": 0.12, "spin_orbit_coupling_included": true, "bare_ionisation_energy_eV": 4.28, "bare_electron_affinity_eV": 4.0}, "film": {"formula": "SrCuAs", "space_group": "P6_3/mmc", "lattice_lengths_A": [4.242, 4.242, 8.512], "face": "(10-10)", "cells_in_the_ending": 1, "outer_planes_before_relaxing": "Cu, As at 1.2 Å, Sr₂ at 2.4 Å", "on_the_relaxed_bare_face": "each element's outermost atom lies at a depth of 0.0 Å for Cu, 0.8 Å for As and 2.1 Å for Sr", "note": "The lattice lengths are the unstrained crystal's, and the bare levels the strained film's.", "hse06_gap_eV": 0.52, "r2scan_rvv10_gap_without_spin_orbit_coupling_eV": 0.11, "spin_orbit_coupling_included": true, "bare_ionisation_energy_eV": 3.49, "bare_electron_affinity_eV": 2.96}, "fit": "1 cell of SrCuAs(10-10) on 2 of GeTe(100), with [1-210] along [011], in 35.3 Å² and 68 atoms; the film is strained by −0.9% and −1.2% in the plane and +0.6% along its normal", "values": {"valence_offset_eV": 0.5, "conduction_offset_eV": 0.75, "work_of_separation_J_per_m2": 0.91, "shortest_distance_across_A": 2.6, "interface_dipole_eV": -0.29, "alignment": "a broken gap (type III), with the lower conduction edge in GeTe and the higher valence edge in SrCuAs"}, "standard_errors": {"valence_offset_eV": 0.2, "conduction_offset_eV": 0.2, "interface_dipole_eV": 0.2}, "definitions": {"valence_offset_eV": "The film's valence edge less the substrate's.", "conduction_offset_eV": "The film's conduction edge less the substrate's.", "work_of_separation_J_per_m2": "The energy to part the interface into two relaxed slabs, with the film still strained.", "shortest_distance_across_A": "The shortest distance between an atom of the substrate and one of the film.", "interface_dipole_eV": "How far joining raises the film's levels against the substrate's, from where a common vacuum level puts them.", "standard_errors": "Rough allowances for tied endings, a field in a slab, charge in r²SCAN's bands or a semimetal's gap on the k-mesh. They aren't statistical, and leave out the method's own error."}, "search": ["the learned potential PET-MAD, with D3's dispersion, relaxed 32 placings, and has a work of separation of 0.99 J/m² for this one", "GeTe ends, before relaxing and in one cell of its face, in GeTe, GeTe at 3.0 Å", "SrCuAs ends, before relaxing and in one cell of its face, in Cu, As at 1.2 Å, Sr₂ at 2.4 Å"], "other_endings": [], "bonding": "shortest distance across 2.60 Å (Cu–Ge, the film's atom first); contacts within 1.17 times their covalent radii and 0.7 Å of both atoms' shortest: Cu–Ge 5.7 per nm² at 2.60–2.61 Å, Cu–Te 5.7 per nm² at 2.62–2.73 Å, As–Ge 2.8 per nm² at 2.77 Å", "structure": {"cell_A": [[4.204, 0.0, 0.0], [0.0, 8.407, 0.0], [0.0, 0.0, 60.48]], "symbols": "Ge Te Ge Te Ge Te Ge Te Ge Te Ge Te Ge Te Ge Te Ge Te Ge Te Ge Te Ge Te Ge Te Ge Te Ge Te Ge Te Cu As Sr Sr Cu As Cu As Sr Sr Cu As Cu As Sr Sr Cu As Cu As Sr Sr Cu As Cu As Sr Sr Cu As Cu As Sr Sr As Cu", "substrate_atoms": 32, "positions_from_the_learned_potential_A": [[2.1, 2.27, 7.83], [0.0, 8.29, 7.66], [4.2, 0.09, 10.5], [2.1, 2.0, 10.61], [2.1, 2.1, 13.64], [0.0, 0.0, 13.64], [0.0, 0.0, 16.61], [2.1, 2.1, 16.61], [2.1, 2.1, 19.58], [0.0, 0.0, 19.58], [0.0, 0.0, 22.55], [2.1, 2.1, 22.55], [2.1, 1.97, 25.5], [0.01, 0.08, 25.48], [0.02, 8.28, 28.55], [2.11, 2.3, 28.46], [2.1, 6.47, 7.83], [0.0, 4.08, 7.66], [4.2, 4.3, 10.5], [2.1, 6.2, 10.61], [2.1, 6.31, 13.64], [0.0, 4.2, 13.64], [0.0, 4.2, 16.61], [2.1, 6.31, 16.61], [2.1, 6.31, 19.58], [0.0, 4.2, 19.58], [0.0, 4.2, 22.55], [2.1, 6.31, 22.55], [2.1, 6.24, 25.52], [0.01, 4.29, 25.61], [0.01, 4.15, 28.4], [2.11, 6.31, 28.62], [0.04, 4.4, 52.82], [2.14, 4.4, 51.96], [0.04, 2.27, 50.69], [0.04, 6.53, 50.69], [2.14, 4.4, 49.51], [2.14, 0.2, 49.54], [0.04, 0.2, 48.27], [0.04, 4.4, 48.29], [2.14, 2.3, 47.05], [2.14, 6.5, 47.05], [0.04, 4.4, 45.82], [0.04, 0.2, 45.82], [2.14, 0.2, 44.59], [2.14, 4.4, 44.59], [0.04, 2.3, 43.36], [0.04, 6.5, 43.36], [2.14, 4.4, 42.13], [2.14, 0.2, 42.13], [0.04, 0.2, 40.89], [0.04, 4.4, 40.89], [2.14, 2.3, 39.66], [2.14, 6.5, 39.66], [0.04, 4.4, 38.43], [0.04, 0.2, 38.43], [2.14, 0.2, 37.2], [2.14, 4.4, 37.2], [0.04, 2.32, 35.97], [0.04, 6.48, 35.98], [2.14, 4.4, 34.72], [2.14, 0.19, 34.77], [0.04, 0.18, 33.65], [0.04, 4.4, 33.48], [2.14, 2.36, 32.23], [2.14, 6.44, 32.21], [0.04, 0.22, 31.29], [2.14, 0.21, 30.04]], "relaxed_positions_A": [[2.1, 2.27, 7.83], [0.0, 8.29, 7.66], [4.2, 0.09, 10.5], [2.1, 2.0, 10.61], [2.1, 2.1, 13.64], [0.0, 0.0, 13.64], [0.0, 0.0, 16.61], [2.1, 2.1, 16.61], [2.1, 2.1, 19.58], [0.0, 0.0, 19.58], [0.0, 0.0, 22.55], [2.1, 2.1, 22.55], [2.1, 1.96, 25.5], [0.0, 0.02, 25.47], [0.02, 8.26, 28.55], [2.11, 2.26, 28.46], [2.1, 6.47, 7.83], [0.0, 4.08, 7.66], [4.2, 4.3, 10.5], [2.1, 6.2, 10.61], [2.1, 6.31, 13.64], [0.0, 4.2, 13.64], [0.0, 4.2, 16.61], [2.1, 6.31, 16.61], [2.1, 6.31, 19.58], [0.0, 4.2, 19.58], [0.0, 4.2, 22.55], [2.1, 6.31, 22.55], [2.1, 6.23, 25.52], [0.0, 4.24, 25.53], [0.01, 4.12, 28.31], [2.11, 6.24, 28.64], [0.03, 4.39, 52.84], [2.13, 4.38, 51.98], [0.03, 2.26, 50.71], [0.03, 6.52, 50.71], [2.13, 4.39, 49.53], [2.13, 0.18, 49.56], [0.03, 0.19, 48.29], [0.03, 4.38, 48.31], [2.13, 2.29, 47.07], [2.13, 6.49, 47.07], [0.03, 4.39, 45.84], [0.03, 0.18, 45.84], [2.13, 0.18, 44.61], [2.13, 4.39, 44.61], [0.03, 2.29, 43.38], [0.03, 6.49, 43.38], [2.13, 4.39, 42.15], [2.13, 0.18, 42.15], [0.03, 0.18, 40.91], [0.03, 4.39, 40.91], [2.13, 2.29, 39.68], [2.13, 6.49, 39.68], [0.03, 4.39, 38.45], [0.03, 0.18, 38.45], [2.13, 0.18, 37.22], [2.13, 4.39, 37.22], [0.03, 2.3, 35.99], [0.03, 6.47, 35.99], [2.13, 4.38, 34.76], [2.13, 0.19, 34.77], [0.03, 0.16, 33.66], [0.03, 4.38, 33.52], [2.13, 2.36, 32.25], [2.13, 6.41, 32.25], [0.03, 0.19, 31.29], [2.13, 0.18, 30.05]], "largest_force_eV_per_A": 0.021}, "notes_on_the_results": {"warnings": ["In r²SCAN's narrower gaps the two crystals' bands overlap, so charge that passes between them may make the offsets too small."]}, "run_times": ["structure search with the learned potential PET-MAD and D3 (68 atoms): 100 s on 16 vCPUs (Intel Xeon).", "r²SCAN+rVV10 potentials and edges of a bulk crystal in our DFT code, 2 runs (2 to 6 atoms): 3 to 8 s each on 16 vCPUs (AMD EPYC).", "HSE06 band edges of a bulk crystal in our DFT code, 2 runs (2 to 6 atoms): 5 to 10 s each on 16 vCPUs (AMD EPYC).", "r²SCAN+rVV10 relaxation of a slab in our DFT code, 3 runs (32 to 68 atoms): 30 to 406 s each on 16 vCPUs (AMD EPYC, Intel Xeon).", "r²SCAN+rVV10 single point of a slab in our DFT code, 3 runs (32 to 68 atoms): 64 to 335 s each on 16 vCPUs (Intel Xeon)."]}